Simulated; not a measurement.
{"property": "cleavage", "host": "SiC", "host_structure": "zinc-blende", "plane": "(1 1 1)", "series": ["The cleavage of zinc-blende SiC", "The cleavage of zinc-blende crystals on (1 1 1)"], "definition": "The work of separation is the energy to part the crystal at a cut, per unit area, and so is the sum of the two new faces' energies. The rigid one moves the two sides apart with no atom relaxed, and the traction is its slope with the opening. The cut is the one with the lowest relaxed work that was found in the plane's own cell, and the lowest work also counts any wider cell that was searched. Griffith's toughness is the stress intensity at which a sharp mode-I crack on this plane releases the lowest work, by anisotropic elasticity in plane strain. It is given as a range over the directions of the crack's front. It leaves out lattice trapping and plastic flow, so a ductile metal's real toughness is far higher. The z axis is the plane's normal, so a slab's upper face is (1 1 1).", "method": "r²SCAN in VASP 6.6.1 (a patched build), on 16 atoms that are 20.1 Å thick, in a cell of 3.08 × 3.08 Å at 60°, with about 12.5 Å of vacuum once they're apart. The learned potential PET-MAD ranked 3 cuts of the plane's own cell, and searched the lowest for other forms, in 62 relaxations from shakes and bursts of heat. It searched 1 doubled cell and the 2×2 one likewise, for reconstructions and stepped cuts, in 3552 more. r²SCAN then relaxed the starts that are listed, and every value and structure here is DFT's. No atom was added or removed, and a reconstruction of a longer period would be missed. Proposed forms in which a layer peels off were left out, since in a metastable crystal they begin another phase. So were clean faces on which the search's heat or hard shakes had put an atom on another element's site, or sunk one metal below another, which takes diffusion. The slab's middle, with 4 of its atoms, was held as in the crystal. The rest was relaxed on 64 k-points, and the energy is on 144 k-points, with Gaussian smearing of 0.1 eV and, where its faces differ, a dipole correction. A relaxation had that only if the slab has a gap and its two vacuum levels differ by over 1 eV. The closed cell has the same points in the plane, and its cut was opened by lengthening its third vector, with fewer points along that as it opens. All values are from plane waves to 600 eV and the PAW datasets Si and C_GW_new. Stresses were corrected for the basis's Pulay stress. Moments, parallel on each face, were tried on the atoms that lose bonds, in the rigid cut and in any low slab with a gap under 0.6 eV. A magnetic state is given if it's over 4 meV lower, so where moments are just setting in, a traction can be too high by a few per cent of the peak. PBEsol and r²SCAN+rVV10 repeated the key energies, and the traction at r²SCAN's peak, as single points on its structures, strained to their own lattices, but for r²SCAN+rVV10, which is on r²SCAN's. HSE06 repeated the relaxed work on the unstrained structures and 25 k-points, with r²SCAN's change to the finer mesh added. The other functionals had the starting moments of r²SCAN's magnetic states, and tried no others. Bader's charges are from critic2. Neighbours are listed out to 2.30 Å, or to 1.22 times the nearest one's distance if that is more, and gaps are those on the k-mesh. There is no spin–orbit coupling, zero-point motion or temperature.", "known_errors": "On the cases calculated so far, the main method missed its check against published measurements, most of them taken from abstracts or at second hand: Griffith's toughness was off by 31% (0.18 MPa√m) at the median of 37 measured planes of brittle crystals, and too low in 25, and the order was right in 92% of the pairs whose measurements differ by over 30%. The plane of lowest toughness was one that is seen to cleave most readily in 36 of 47 crystals. In a sample of planes, a finer k-mesh or a thicker slab moved the work by under 1%, but by 3% where a face reconstructs deeply. Single points in a second code, our DFT code, on the same structures gave most works within 2%, and all within about 4%. With dispersion a slab still attracts its images: twice the vacuum raised such functionals' works by up to 0.013 J/m², which is 3% of a layered crystal's. A harder search of the wider cells was then added wherever a wider form competes, except in metallic elements, but such a plane may have a still lower one. The traction is that of the cut of the lowest rigid work, and on the learned potential another cut's peak is over 10% lower in 4% of planes.", "doubts": ["The cut's two faces differ, and charge or a field can pass between them through so thin a slab. The work may then depend on its thickness.", "Some of these results are doubtful; see the notes after them."], "rigid_work_of_separation_J_per_m2": {"r2SCAN": 7.48, "PBEsol": 7.86, "r2SCAN+rVV10": 7.93}, "relaxed_work_of_separation_J_per_m2": {"r2SCAN": 6.95, "PBEsol": 7.34, "r2SCAN+rVV10": 7.4, "HSE06": 7.17}, "agreement_on_the_lowest_work": "The methods span 0.45 J/m², or 6% of their mean size.", "peak_traction_GPa": {"r2SCAN": 57.8, "PBEsol": 56.0, "r2SCAN+rVV10": 58.6}, "agreement_on_the_traction": "The methods span 2.6 GPa, or 5% of their mean size.", "opening_at_the_peak_r2SCAN_ang": 0.51, "Griffith_toughness_r2SCAN_MPa_sqrt_m": [1.86, 1.87], "stiffness_along_the_normal_r2SCAN_GPa": 578, "cut": {"bonds_broken_in_the_cell": "1 Si–C of 1.89 Å", "outermost_atoms": "1 Si on the upper face and 1 C on the lower", "gap_between_its_atomic_planes_ang": 1.89, "bonds_broken_per_nm2": 12.2, "rigid_work_per_broken_bond_r2SCAN_eV": 3.84}, "perfect_crystal_r2SCAN": {"space_group": "F-43m (216)", "conventional_cell_to_which_the_indices_refer": {"a_ang": 4.355}, "gap_eV": 1.72, "atoms": [{"element": "C", "neighbours_ang": "4 Si at 1.886", "bader_charge_e": -2.76}, {"element": "Si", "neighbours_ang": "4 C at 1.886", "bader_charge_e": 2.76}]}, "rigid_opening_r2SCAN": {"columns": ["opening_ang", "energy_J_per_m2", "traction_GPa", "gap_eV", "largest_moment_muB"], "rows": ["0 | 0.0 | 0.0 | 1.72 | –", "0.15 | 0.3 | 35.8 | 1.57 | –", "0.3 | 0.976 | 52.0 | 1.27 | –", "0.45 | 1.806 | 57.5 | 0.98 | –", "0.51 | 2.152 | 57.8 | 0.88 | –", "0.6 | 2.67 | 57.2 | 0.76 | –", "0.8 | 3.773 | 52.7 | 0.55 | –", "1.05 | 4.997 | 45.0 | 0.38 | –", "1.4 | 6.253 | 24.1 | 0.2 | 0.29", "1.9 | 6.999 | 8.65 | 0.31 | 0.4", "2.6 | 7.339 | 2.53 | 0.5 | 0.44", "3.6 | 7.457 | 0.5 | 0.39 | 0.45", "apart | 7.482 | – | 0.39 | 0.45"]}, "starts_on_the_coarser_mesh_r2SCAN": [{"start": "the rigid cut", "work_J_per_m2": 8.51}, {"start": "a trial of moments", "work_J_per_m2": 6.95, "ended": "as the one given"}, {"start": "a shake of the best", "work_J_per_m2": 6.95}, {"start": "the potential's lowest", "cells": 4, "work_J_per_m2": 7.21}, {"start": "the potential's lowest", "cells": 2, "work_J_per_m2": 7.35}, {"start": "the potential's lowest", "cells": 4, "cut": "another, which is stepped", "work_J_per_m2": 7.67}, {"start": "the potential's lowest", "cells": 2, "work_J_per_m2": 7.12}], "relaxed_slab_r2SCAN": {"ionisation_energy_of_the_highest_filled_level_which_may_be_a_surface_state_eV": {"upper_face": 5.33, "lower_face": 4.94}, "moment_muB_per_cell": 1.99, "outermost_atoms_of_the_upper_face": [{"element": "Si", "depth_ang": 0.0, "moved_outwards_ang": -0.01, "moved_sideways_ang": 0.0, "neighbours_ang": "3 C at 1.881", "bader_charge_e": 2.06, "moment_muB": 0.27}, {"element": "C", "depth_ang": 0.61, "moved_outwards_ang": 0.01, "moved_sideways_ang": 0.0, "neighbours_ang": "3 Si at 1.881, 1 Si at 1.894", "bader_charge_e": -2.74, "moment_muB": 0.09}], "outermost_atoms_of_the_lower_face": [{"element": "C", "depth_ang": 0.0, "moved_outwards_ang": -0.16, "moved_sideways_ang": 0.0, "neighbours_ang": "3 Si at 1.827", "bader_charge_e": -2.2, "moment_muB": 0.43}, {"element": "Si", "depth_ang": 0.42, "moved_outwards_ang": 0.04, "moved_sideways_ang": 0.0, "neighbours_ang": "3 C at 1.827, 1 C at 1.943", "bader_charge_e": 2.8, "moment_muB": -0.05}, {"element": "C", "depth_ang": 2.36, "moved_outwards_ang": -0.01, "moved_sideways_ang": 0.0, "neighbours_ang": "3 Si at 1.879, 1 Si at 1.943", "bader_charge_e": -2.67, "moment_muB": 0.1}], "structure": {"cell_ang": [[3.079, 0.0, 0.0], [1.54, 2.667, 0.0], [0.0, 0.0, 30.7]], "atoms_ang": ["C 1.540 0.889 6.413", "Si 3.079 1.778 6.835", "C 3.079 1.778 8.778", "Si 4.619 2.667 9.387", "C 4.619 2.667 11.280", "Si 6.159 3.556 11.905", "C 6.159 3.556 13.793", "Si 7.698 4.445 14.421", "C 7.698 4.445 16.307", "Si 9.238 5.334 16.936", "C 9.238 5.334 18.823", "Si 10.778 6.223 19.450", "C 10.778 6.223 21.338", "Si 12.318 7.112 21.964", "C 12.318 7.112 23.858", "Si 13.857 8.000 24.472"]}}, "notes_on_the_results": {"doubts": ["HSE06 ended with another total moment than r²SCAN's, so its value may be another state's."]}, "run_times": ["r²SCAN relaxation of the crystal, in VASP (2 atoms): 84 s on 16 vCPUs (Intel Xeon).", "a search of cuts and their faces on the learned potential PET-MAD (16 atoms): 127 s on 16 vCPUs (AMD EPYC).", "r²SCAN relaxation of a slab, in VASP, 5 runs (16 to 32 atoms): 276 to 2,107 s each on 16 vCPUs (AMD EPYC).", "r²SCAN relaxation of a slab, from a shake, in VASP (16 atoms): 2,800 s on 16 vCPUs (AMD EPYC).", "r²SCAN single point of the closed cell, in VASP, 2 runs (16 atoms): 21 to 159 s each on 16 vCPUs (AMD EPYC).", "r²SCAN single point of a slab, in VASP, 4 runs (16 atoms): 490 to 898 s each on 16 vCPUs (AMD EPYC, Intel Xeon).", "r²SCAN single point of a partly opened cut, in VASP, 11 runs (16 atoms): 86 to 447 s each on 16 vCPUs (AMD EPYC, Intel Xeon).", "PBEsol relaxation of the crystal, in VASP (2 atoms): 13 s on 16 vCPUs (AMD EPYC).", "PBEsol single point of the closed cell, in VASP (16 atoms): 51 s on 16 vCPUs (Intel Xeon).", "PBEsol single point of a slab, in VASP, 4 runs (16 atoms): 139 to 186 s each on 16 vCPUs (AMD EPYC).", "PBEsol single point of a partly opened cut, in VASP (16 atoms): 37 s on 16 vCPUs (AMD EPYC).", "r²SCAN+rVV10 single point of the closed cell, in VASP (16 atoms): 114 s on 16 vCPUs (AMD EPYC).", "r²SCAN+rVV10 single point of a slab, in VASP, 4 runs (16 atoms): 475 to 1,031 s each on 16 vCPUs (AMD EPYC, Intel Xeon).", "r²SCAN+rVV10 single point of a partly opened cut, in VASP (16 atoms): 123 s on 16 vCPUs (AMD EPYC).", "HSE06 single point of the closed cell, in VASP (16 atoms): 150 s on 32 vCPUs (AMD EPYC).", "HSE06 single point of a slab, in VASP, 2 runs (16 atoms): 604 to 2,720 s each on 32 vCPUs (AMD EPYC).", "a search of faces in a wider cell on the learned potential PET-MAD, 4 runs (32 to 64 atoms): 1,081 to 7,144 s each on 16 vCPUs (AMD EPYC, Intel Xeon).", "r²SCAN relaxation of a slab, in VASP, 4 runs (64 atoms): 1,671 to 3,117 s each on 32 vCPUs (AMD EPYC, Intel Xeon).", "r²SCAN trial of moments, in VASP (32 atoms): 514 s on 16 vCPUs (AMD EPYC).", "r²SCAN trial of moments, in VASP (64 atoms): 1,714 s on 32 vCPUs (AMD EPYC).", "r²SCAN phonons and stiffness of the unstrained crystal, in VASP (32 atoms): 985 s on 32 vCPUs (AMD EPYC)."]}